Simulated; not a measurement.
{"formula": "LaCuTe2", "space_group": "P-42_1m", "property": "Bader charges", "method": {"name": "r²SCAN+rVV10, with Bader's analysis of the density", "program": "our DFT code", "known_error": "In our tests on over 100 crystals, our DFT code's and VASP's mean charges of an element differed by 0.01 e in the median, and by about 0.3 e at most, in perchlorates, where our DFT code's match a calculation with all the electrons."}, "notes": ["A Bader charge is not an oxidation state: in a salt it's usually smaller, and in an alloy it also counts how the atoms share the space.", "Our own script averages the atoms' charges, and gives any maximum of the density on a bond between two like atoms of a non-metal or metalloid to those atoms.", "The values leave out spin–orbit coupling.", "The remaining notes are on the crystal's structure and ground state.", "r²SCAN+rVV10 puts Cu's and Ag's filled d levels too high, so such a compound's gap is typically 0.6 to 1.1 eV too narrow, and can close."], "caution": "The crystal's structure or ground state is in some doubt; see the notes after the results.", "structure": {"cell": {"a": 7.096, "c": 5.071}, "sites": [["Cu", "2a", 0, 0, 0], ["La", "2c", 0, 0.5, 0.2974], ["Te", "4e", 0.197, 0.697, 0.7968]], "relaxed_in": "r²SCAN+rVV10", "starting_structure": "a guess, made by putting other elements into a structure that a learned potential had relaxed, and scaling its cell"}, "values": {"mean_charges_e": {"La": 1.73, "Cu": 0.26, "Te": -0.99}, "mean_basin_volumes_Å3": {"Cu": 19.5, "La": 23.3, "Te": 42.4}}, "ground_state": {"method": "r²SCAN+rVV10", "program": "our DFT code", "energy_above_hull_meV_per_atom": 231, "magnetic_order": "none"}, "notes_on_the_results": {"notes": ["The remaining notes are on the crystal's structure and ground state.", "The crystal's relaxation moved far from the starting structure.", "Another structure of this formula, one built by analogy with a form of LaCuSe₂, in space group P2_1/c, lies 185 meV per atom below the crystal."]}, "run_times": {"this_property": ["Our DFT code, r²SCAN+rVV10 single point with Bader charges (8 atoms, 144 k-points): 49 s on 4 vCPUs (Intel Xeon)."]}}